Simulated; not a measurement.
{"formula": "Ta4SiSb2", "space_group": "I4/mcm", "property": "plasma frequency and Fermi velocity", "method": {"name": "r²SCAN", "program": "The DFT code and BoltzTraP2 26.3.1", "known_error": "In our tests on 28 metals, its plasma frequencies missed the measured ones by 13% in the median and were mostly too high, most of all in the magnets Fe and FeSn, at 1.7 and 2.6 times the measured."}, "notes": ["BoltzTraP2 interpolated the bands from 110 irreducible k-points. The sums over the Fermi surface are at 300 K, without spin–orbit coupling. The plasma frequency is Drude's, unscreened. All electrons are taken to have one mean free path λ, which isn't calculated. Correlations that make electrons heavier are left out."], "structure": {"cell": {"a": 10.41, "c": 4.884}, "sites": [["Ta", "16k", 0.0849, 0.2049, 0], ["Si", "4a", 0, 0, 0.25], ["Sb", "8h", 0.1404, 0.6404, 0]], "relaxed_in": "r²SCAN", "starting_structure": "a guess, made by putting other elements into another crystal's structure, and relaxing or resizing it with learned potentials"}, "values": {"plasma_frequency_eV": 3.21, "rms_fermi_velocity_1e5_m_per_s": 3.53, "resistivity_times_mean_free_path_1e-16_ohm_m2": 18.4, "lowest_plasma_frequency_eV": 2.58, "highest_plasma_frequency_eV": 4.2, "resistivity_times_mean_free_path_along_best_axis_1e-16_ohm_m2": 12.1, "resistivity_times_mean_free_path_along_worst_axis_1e-16_ohm_m2": 25.0}, "ground_state": {"method": "r²SCAN", "program": "dft", "energy_above_hull_meV_per_atom": 31, "magnetic_order": "none"}, "notes_on_the_results": {"notes": ["The plasma frequency is 2.58 eV in the ab plane and 4.20 along c, with a root mean square of 3.21. On their own k-mesh, these sums have 0.60 states per eV and atom at the Fermi level.", "The resistivity times λ is 25.0 × 10⁻¹⁶ Ω m² in the ab plane and 12.1 along c, with a harmonic mean of 18.4."]}, "run_times": {"this_property": ["r²SCAN single point with band energies, 3 runs (14 atoms, 160 k-points): from 8 s (bands at 42 k-points) to 27 s (bands at 320 k-points) on 16 vCPUs (AMD EPYC), summing to 50 s.", "BoltzTraP2, band interpolation and Boltzmann transport, 2 runs (14 atoms, 5 bands): 3 s (42 irreducible k-points) and 3 s (110 irreducible k-points) on 4 vCPUs (Intel Xeon).", "Together these used 14 vCPU-minutes."]}}